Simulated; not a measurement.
{"material": "amorphous Si₈₅Al₁₀Mg₅ oxide", "family": "silicate, aluminate and oxynitride glasses", "design": {"Al": 10, "Mg": 5, "Sr": 0, "La": 0, "Y": 0, "Sc": 0, "Ta": 0, "Ti": 0, "nitrogen": 0}, "nominal_atomic_percent": {"Si": 29.31, "Al": 3.45, "Mg": 1.72, "O": 65.52}, "method": "One small cell of this glass, which a learned potential quenched from the melt. r²SCAN in the DFT code relaxed the atoms without spin, in a cell whose volume the potential had set, and HSE06 was run on the result. A gap lies between a cell's highest filled and lowest empty levels at Γ, so tail and defect states count. The formation energy is from the elements' crystals and O₂ and N₂ molecules, with no correction. The quench is many orders of magnitude faster than any real melt's, and the glass has no hydrogen or pores, so a deposited film may be denser or lighter. This composition may crystallise or unmix when it is really melted.", "check_against_measurements": "None of these values has been checked against measurements.", "atoms_in_the_cell": {"Al": 2, "Mg": 2, "O": 53, "Si": 24}, "shows_crystalline_order": false, "formation_energy_ev_per_atom": -2.89, "r2scan_gap_ev": 4.733, "hse06_gap_ev": 5.821, "relaxation": {"converged": true, "steps": 6, "energy_change_ev": -0.103, "largest_force_left_ev_per_angstrom": 0.048}, "structure_from_the_learned_potential": {"cubic_cell_side_angstrom": 10.621, "positions_angstrom": {"Al": [[7.999, 0.091, 1.41], [3.964, 4.994, 8.392]], "Mg": [[2.513, 1.417, 5.229], [0.566, 10.167, 2.548]], "O": [[2.988, 9.342, 8.332], [6.917, 7.807, 9.664], [10.12, 2.777, 4.877], [6.981, 5.933, 7.592], [5.76, 5.032, 1.509], [7.55, 9.116, 3.925], [9.155, 7.048, 8.516], [8.932, 1.219, 7.376], [10.55, 7.425, 6.299], [7.759, 7.554, 1.693], [4.389, 4.215, 3.639], [3.149, 6.465, 7.951], [2.668, 1.552, 10.326], [2.077, 3.3, 5.062], [2.868, 7.129, 5.143], [6.399, 4.5, 5.307], [1.43, 9.836, 10.498], [5.232, 7.658, 1.041], [6.595, 0.592, 5.332], [0.272, 5.332, 4.695], [1.216, 8.764, 3.673], [3.058, 9.719, 5.455], [7.673, 5.46, 10.167], [4.234, 5.112, 6.318], [0.642, 0.843, 6.407], [3.376, 6.053, 2.009], [4.66, 8.08, 6.677], [8.62, 3.075, 9.112], [3.622, 8.491, 2.915], [8.537, 1.059, 0.12], [0.97, 7.789, 8.853], [6.529, 2.127, 7.523], [1.047, 0.867, 3.916], [8.466, 6.078, 5.45], [0.531, 1.336, 1.147], [7.531, 0.929, 2.87], [2.865, 7.875, 0.183], [5.26, 4.95, 9.5], [6.785, 3.104, 0.248], [0.729, 3.631, 2.747], [9.328, 9.6, 2.059], [1.179, 3.654, 0.193], [9.346, 3.341, 1.059], [10.007, 9.523, 7.796], [4.681, 0.244, 7.055], [9.188, 0.273, 4.834], [3.008, 3.725, 8.966], [6.724, 9.775, 0.765], [8.39, 3.803, 6.737], [3.631, 3.576, 1.099], [9.583, 7.413, 3.665], [0.391, 1.078, 9.015], [4.666, 2.467, 5.656]], "Si": [[8.563, 8.354, 2.863], [4.279, 4.705, 2.082], [2.132, 8.645, 9.578], [5.67, 1.352, 6.399], [1.246, 0.803, 10.347], [10.329, 7.926, 7.839], [8.313, 2.628, 0.008], [3.846, 9.483, 6.935], [2.642, 8.521, 4.264], [10.488, 1.205, 4.958], [10.306, 0.471, 7.701], [6.328, 4.652, 0.029], [0.266, 3.008, 1.359], [6.671, 8.198, 0.621], [2.7, 3.189, 10.433], [3.725, 7.574, 1.546], [4.866, 4.053, 5.16], [3.695, 6.74, 6.469], [7.68, 0.11, 4.231], [7.544, 5.097, 6.292], [9.936, 6.583, 5.023], [0.721, 3.795, 4.385], [7.68, 6.558, 8.957], [8.111, 2.552, 7.695]]}}, "structure_relaxed_by_dft": {"cubic_cell_side_angstrom": 10.621, "positions_angstrom": {"Al": [[7.976, 0.095, 1.402], [3.938, 5.028, 8.478]], "Mg": [[2.532, 1.456, 5.214], [0.482, 10.215, 2.607]], "O": [[2.98, 9.337, 8.281], [6.915, 7.805, 9.679], [10.125, 2.8, 4.905], [6.991, 5.915, 7.619], [5.789, 5.027, 1.531], [7.543, 9.136, 3.918], [9.137, 7.071, 8.513], [8.936, 1.213, 7.357], [10.534, 7.422, 6.297], [7.734, 7.545, 1.709], [4.396, 4.226, 3.633], [3.139, 6.468, 7.951], [2.687, 1.521, 10.335], [2.081, 3.333, 5.081], [2.806, 7.143, 5.147], [6.389, 4.48, 5.349], [1.432, 9.823, 10.449], [5.22, 7.634, 1.033], [6.621, 0.626, 5.314], [0.279, 5.345, 4.697], [1.179, 8.824, 3.71], [3.078, 9.737, 5.42], [7.694, 5.455, 10.178], [4.198, 5.128, 6.288], [0.653, 0.86, 6.411], [3.376, 6.017, 1.96], [4.648, 8.062, 6.642], [8.637, 3.07, 9.116], [3.562, 8.45, 2.886], [8.519, 1.044, 0.102], [0.973, 7.766, 8.828], [6.537, 2.143, 7.52], [1.064, 0.92, 3.933], [8.452, 6.075, 5.464], [0.533, 1.306, 1.154], [7.55, 0.958, 2.856], [2.873, 7.853, 0.134], [5.259, 4.992, 9.549], [6.801, 3.103, 0.244], [0.747, 3.593, 2.77], [9.299, 9.594, 2.062], [1.213, 3.613, 0.21], [9.36, 3.313, 1.059], [10.035, 9.527, 7.798], [4.701, 0.238, 7.04], [9.217, 0.281, 4.79], [3.023, 3.701, 8.984], [6.689, 9.769, 0.802], [8.41, 3.805, 6.744], [3.681, 3.544, 1.093], [9.569, 7.414, 3.674], [0.398, 1.102, 9.019], [4.658, 2.459, 5.65]], "Si": [[8.545, 8.349, 2.865], [4.303, 4.692, 2.067], [2.135, 8.632, 9.539], [5.692, 1.356, 6.391], [1.249, 0.794, 10.353], [10.321, 7.925, 7.833], [8.326, 2.612, 0.01], [3.86, 9.474, 6.895], [2.609, 8.529, 4.244], [10.495, 1.232, 4.97], [10.325, 0.48, 7.704], [6.356, 4.652, 0.051], [0.281, 2.997, 1.373], [6.659, 8.2, 0.635], [2.727, 3.152, 10.449], [3.715, 7.546, 1.518], [4.845, 4.062, 5.162], [3.665, 6.735, 6.455], [7.697, 0.125, 4.204], [7.546, 5.091, 6.315], [9.919, 6.581, 5.023], [0.719, 3.807, 4.401], [7.677, 6.56, 8.979], [8.124, 2.555, 7.701]]}}, "run_times": ["a learned potential's quench at 7 K/ps in LAMMPS, 4 melts to a run, 4 runs (400 atoms): 4,120 to 5,383 s each on 4 vCPUs (AMD EPYC).", "a learned potential's quench of 6 small cells in LAMMPS (81 atoms): 218 s on 4 vCPUs (AMD EPYC).", "r²SCAN relaxation, 6 runs (78 to 81 atoms): 13 to 37 s each on 16 vCPUs (AMD EPYC, Intel Xeon).", "r²SCAN single point, 6 runs (78 to 81 atoms): 5 to 16 s each on 16 vCPUs (AMD EPYC, Intel Xeon).", "HSE06 single point, 6 runs (78 to 81 atoms): 12 to 25 s each on 16 vCPUs (AMD EPYC, Intel Xeon)."]}